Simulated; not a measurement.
{"formula": "Gd5O4(TeO3)2I3", "space_group": "C2/m", "property": "band gap", "method": {"name": "HSE06, without phonons or spin–orbit coupling, but for the values that name the coupling", "program": "dft", "known_error": "In our tests on 150 semiconductors to which it gave 1 to 4 eV, HSE06 missed the measured gap by 0.3 eV on average, and was up to about 1 eV too narrow in ionic ones."}, "notes": ["Whether the gap is direct is judged in the zone of the magnetic cell, which is twice as large as the crystal's primitive cell and folds its bands.", "That is with the moments along c, and is only an estimate, since a magnet's band edges may be other states in the two methods.", "The remaining notes are on the crystal's structure and ground state.", "r²SCAN can choose the wrong magnetic order, or give one to a crystal that really has none."], "caution": "The crystal's structure or ground state is in some doubt; see the notes after the results.", "values": {"band_gap_eV": 3.55, "gap_type": "direct", "least_direct_gap_eV": 3.55, "band_gap_with_spin_orbit_eV": 3.29}, "structure": {"cell": {"a": 12.627, "b": 5.599, "c": 10.915, "beta": 93.04}, "sites": [["Gd", "2a", 0, 0, 0], ["Gd", "4i", 0.2938, 0, 0.0921], ["Gd", "4i", 0.3905, 0, 0.7938], ["Te", "4i", 0.0781, 0, 0.7021], ["I", "2d", 0, 0.5, 0.5], ["I", "4i", 0.1897, 0, 0.3624], ["O", "4i", 0.2154, 0, 0.7693], ["O", "8j", 0.0404, 0.2442, 0.8137], ["O", "8j", 0.1471, 0.2506, 0.0515]], "relaxed_in": "r²SCAN", "starting_structure": "a guess, made by putting other elements into another crystal's structure, and relaxing or resizing it with learned potentials"}, "ground_state": {"method": "r²SCAN", "program": "dft", "energy_above_hull_meV_per_atom": 0, "band_gap_eV": 2.94, "band_gap_with_spin_orbit_eV": 2.68, "magnetic_order": "antiferromagnetic", "kind_of_order_is_decided_in_this_method": false}, "notes_on_the_results": {"notes": ["The gap with spin–orbit coupling is HSE06's, less the 0.26 eV that the coupling takes from the gap in r²SCAN on this structure.", "The remaining notes are on the crystal's structure and ground state.", "The magnetic order is undecided, since the lowest states are too close to rank with confidence.", "The ground state's band edges weren't searched for again with spin–orbit coupling, so its gap with that may be too wide."]}, "run_times": {"this_property": ["HSE06 single point with band energies (40 atoms, 10 k-points, bands at 7 k-points, spin-polarised): 97 s on 32 vCPUs (Intel Xeon)."]}}